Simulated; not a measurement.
{"material": "amorphous Si₈₄Ta₁₆ oxynitride with 40% N", "family": "silicate, aluminate and oxynitride glasses", "design": {"Al": 0, "Mg": 0, "Sr": 0, "La": 0, "Y": 0, "Sc": 0, "Ta": 16, "Ti": 0, "nitrogen": 40}, "nominal_atomic_percent": {"Si": 30.73, "Ta": 5.85, "O": 38.05, "N": 25.37}, "method": "One small cell of this glass, which a learned potential quenched from the melt. r²SCAN in the DFT code relaxed the atoms without spin, in a cell whose volume the potential had set, and HSE06 was run on the result. A gap lies between a cell's highest filled and lowest empty levels at Γ, so tail and defect states count. The formation energy is from the elements' crystals and O₂ and N₂ molecules, with no correction. The quench is many orders of magnitude faster than any real melt's, and the glass has no hydrogen or pores, so a deposited film may be denser or lighter. This composition may crystallise, unmix or lose nitrogen when it is really melted.", "check_against_measurements": "None of these values has been checked against measurements.", "atoms_in_the_cell": {"N": 21, "O": 31, "Si": 25, "Ta": 5}, "shows_crystalline_order": false, "formation_energy_ev_per_atom": -2.041, "r2scan_gap_ev": 2.432, "hse06_gap_ev": 3.359, "relaxation": {"converged": true, "steps": 7, "energy_change_ev": -0.214, "largest_force_left_ev_per_angstrom": 0.043}, "structure_from_the_learned_potential": {"cubic_cell_side_angstrom": 10.269, "positions_angstrom": {"N": [[2.281, 9.648, 6.511], [1.552, 0.117, 1.556], [1.819, 2.402, 3.57], [8.583, 0.425, 0.49], [3.919, 7.076, 9.524], [5.259, 6.844, 1.867], [7.74, 6.663, 2.493], [6.315, 0.151, 2.416], [9.718, 2.8, 9.319], [1.965, 7.424, 1.136], [3.944, 1.77, 1.5], [10.073, 2.009, 6.402], [1.77, 3.997, 5.434], [5.768, 0.583, 9.907], [4.816, 2.876, 8.636], [4.086, 9.24, 1.164], [6.009, 5.537, 7.937], [7.969, 0.745, 7.902], [6.285, 7.55, 9.757], [2.491, 8.194, 3.48], [0.546, 0.453, 8.552]], "O": [[2.241, 5.308, 3.083], [6.942, 3.421, 3.673], [1.251, 2.476, 0.927], [2.112, 6.869, 5.839], [8.703, 3.777, 1.618], [7.066, 8.697, 6.83], [9.58, 3.503, 4.174], [8.125, 3.973, 7.379], [9.556, 9.283, 6.616], [4.23, 3.766, 3.824], [8.707, 7.493, 4.933], [4.376, 9.879, 4.542], [6.222, 8.254, 4.104], [8.79, 9.122, 2.789], [3.217, 4.46, 0.369], [4.542, 7.754, 6.932], [1.848, 8.657, 9.086], [3.216, 0.644, 8.758], [8.633, 1.477, 2.934], [6.016, 4.492, 0.896], [8.177, 5.163, 9.675], [5.36, 0.534, 7.247], [8.537, 6.716, 7.443], [5.881, 5.711, 4.366], [6.878, 0.346, 5.148], [1.548, 6.131, 8.735], [3.6, 4.828, 7.34], [0.241, 4.53, 7.368], [5.604, 3.609, 6.024], [0.096, 6.86, 3.034], [7.263, 2.625, 9.979]], "Si": [[2.2, 1.676, 2.026], [6.817, 0.049, 6.771], [7.723, 5.42, 7.999], [2.038, 9.939, 8.131], [1.71, 6.812, 2.749], [9.642, 0.525, 7.28], [9.606, 3.24, 7.62], [5.021, 0.398, 1.222], [5.908, 9.858, 4.036], [8.964, 7.575, 3.323], [7.431, 1.024, 9.573], [8.063, 0.171, 2.146], [2.239, 7.218, 9.709], [5.06, 4.132, 7.471], [0.602, 2.807, 4.939], [2.606, 3.951, 3.934], [5.686, 4.091, 4.475], [4.74, 1.147, 8.598], [8.505, 8.025, 6.444], [5.142, 7.042, 8.313], [8.55, 3.579, 10.263], [6.167, 6.884, 3.293], [2.506, 8.958, 1.873], [8.438, 3.077, 3.105], [4.799, 7.806, 0.532]], "Ta": [[3.249, 8.513, 5.486], [4.549, 3.381, 0.343], [1.872, 5.383, 6.929], [0.231, 1.077, 0.087], [6.87, 6.175, 0.81]]}}, "structure_relaxed_by_dft": {"cubic_cell_side_angstrom": 10.269, "positions_angstrom": {"N": [[2.276, 9.677, 6.49], [1.548, 0.133, 1.52], [1.815, 2.426, 3.53], [8.588, 0.488, 0.502], [3.901, 7.037, 9.557], [5.276, 6.837, 1.881], [7.739, 6.647, 2.545], [6.319, 0.148, 2.417], [9.709, 2.795, 9.275], [1.932, 7.434, 1.138], [3.944, 1.764, 1.476], [10.062, 2.01, 6.397], [1.783, 4.001, 5.431], [5.763, 0.621, 9.912], [4.801, 2.867, 8.6], [4.073, 9.232, 1.175], [6.013, 5.52, 7.975], [7.955, 0.742, 7.902], [6.242, 7.553, 9.781], [2.488, 8.209, 3.487], [0.55, 0.44, 8.552]], "O": [[2.264, 5.326, 3.098], [6.947, 3.44, 3.658], [1.298, 2.496, 0.869], [2.087, 6.893, 5.895], [8.719, 3.715, 1.595], [7.063, 8.696, 6.833], [9.587, 3.504, 4.162], [8.095, 3.946, 7.398], [9.556, 9.286, 6.63], [4.241, 3.766, 3.818], [8.707, 7.526, 4.939], [4.376, 9.908, 4.567], [6.196, 8.261, 4.112], [8.794, 9.125, 2.772], [3.334, 4.402, 0.403], [4.513, 7.749, 6.98], [1.843, 8.595, 9.025], [3.229, 0.587, 8.78], [8.633, 1.465, 2.976], [6.069, 4.497, 0.92], [8.202, 5.174, 9.672], [5.338, 0.479, 7.24], [8.522, 6.709, 7.434], [5.86, 5.72, 4.402], [6.878, 0.346, 5.15], [1.541, 6.053, 8.772], [3.638, 4.894, 7.277], [0.174, 4.584, 7.28], [5.622, 3.61, 6.017], [0.095, 6.865, 3.05], [7.241, 2.659, 9.942]], "Si": [[2.207, 1.686, 1.992], [6.809, 0.041, 6.765], [7.727, 5.406, 8.001], [2.048, 9.91, 8.136], [1.709, 6.822, 2.767], [9.628, 0.528, 7.289], [9.61, 3.262, 7.582], [5.02, 0.386, 1.229], [5.893, 9.866, 4.043], [8.962, 7.581, 3.325], [7.434, 1.048, 9.577], [8.066, 0.183, 2.15], [2.213, 7.172, 9.715], [5.057, 4.134, 7.457], [0.627, 2.822, 4.918], [2.616, 3.952, 3.927], [5.689, 4.101, 4.468], [4.73, 1.143, 8.577], [8.496, 8.033, 6.45], [5.123, 7.027, 8.345], [8.546, 3.586, 10.243], [6.174, 6.878, 3.315], [2.475, 8.958, 1.873], [8.443, 3.068, 3.108], [4.766, 7.781, 0.559]], "Ta": [[3.254, 8.525, 5.51], [4.654, 3.319, 0.34], [1.87, 5.397, 6.94], [0.245, 1.115, 0.067], [6.87, 6.205, 0.823]]}}, "run_times": ["a learned potential's quench at 7 K/ps in LAMMPS, 4 melts to a run, 4 runs (399 to 402 atoms): 4,352 to 4,976 s each on 4 vCPUs (AMD EPYC).", "a learned potential's quench of 6 small cells in LAMMPS (82 atoms): 302 s on 4 vCPUs (AMD EPYC).", "r²SCAN relaxation, 6 runs (79 to 82 atoms): 30 to 70 s each on 16 vCPUs (AMD EPYC).", "r²SCAN single point, 6 runs (79 to 82 atoms): 8 to 11 s each on 16 vCPUs (AMD EPYC).", "HSE06 single point, 6 runs (79 to 82 atoms): 18 to 29 s each on 16 vCPUs (AMD EPYC)."]}